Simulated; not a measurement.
{"series": "Adsorption of compounds of Ta on bare NiSi(010), in the setting Pnma, whose b is the shortest axis", "what_changes": "the ligands", "about": "These values are gathered from the members' own records, and the series may have further members that aren't given here. A pair of members is compared in the methods that have both. The methods disagree on it if two put it in opposite orders, each by more than any stated margin, and it's otherwise too close to tell if one is within that margin. Signs are counted likewise. A percentage is null where the mean size is within the margin. Agreement between methods doesn't show that they're right.", "quantities": [{"quantity": "adsorption energy, in eV", "methods_and_checks": ["Plane-wave PAW DFT, with one adsorbate in a periodic slab's cell. A learned potential proposed the poses, r²SCAN+rVV10 relaxed the best, and the other functionals took its lowest structure, which they relaxed again on metals and left as it was elsewhere, so another form may be lower in them. Each value is for the lowest structure found in which the adsorbate stays whole, counted from the clean slab and the free adsorbate, and is negative for binding. A member that reacted in every start, or in effect in its lowest structure, is missing. Reactions weren't searched for and no barrier was calculated, so a member with no remark on a lower product may be only metastable too. Members can also differ in their cell, as each one's coverage shows, and unlike surfaces in their slab's thickness and in how fully they're ended."], "members": [{"member": "TaF5", "note": "0.9 per nm²; Ta bonded to the surface's Ni at 2.53 Å, with 1 Ta–F bond much stretched; counted from another form of the clean slab, 0.09 eV below its first in r²SCAN+rVV10; counted from the monomer, though its vapour can be largely dimers; the search also met a lower product of a reaction, at -1.89 eV in r²SCAN+rVV10; its class is unchecked against measurements; its own record has a doubt", "r²SCAN+rVV10": -1.59, "rev-vdW-DF2": -1.14, "vdW-DF2": -0.67}, {"member": "TaCl5", "note": "0.9 per nm²; Ta bonded to the surface's Ni at 2.56 Å; counted from a metastable form of the clean slab; the search also met a lower product of a reaction, at -3.23 eV in r²SCAN+rVV10; its class is unchecked against measurements; its own record has a doubt", "r²SCAN+rVV10": -2.35, "rev-vdW-DF2": -1.99, "vdW-DF2": -0.7}, {"member": "Ta(NMe2)5", "note": "0.4 per nm²; N bonded to the surface's Si at 1.98 Å; counted from a metastable form of the clean slab; the search also met a lower product of a reaction, at -2.92 eV in r²SCAN+rVV10; its class is unchecked against measurements; its own record has a doubt", "r²SCAN+rVV10": -1.58, "rev-vdW-DF2": -1.22}, {"member": "Ta(NtBu)(NEt2)3", "note": "0.4 per nm²; N bonded to the surface's Si at 1.93 Å; counted from a metastable form of the clean slab; its class is unchecked against measurements; its own record has a doubt", "r²SCAN+rVV10": -2.27, "rev-vdW-DF2": -1.8, "vdW-DF2": -0.82}], "agreement": {"margin": 0.05, "all methods": {"on_each_member's_sign": {"agree": 4, "disagree": 0}, "on_each_pair's_order": {"agree": 3, "disagree": 1, "too_close_to_tell": 2}}, "rev-vdW-DF2 against r²SCAN+rVV10": {"on_each_member's_sign": {"agree": 4, "disagree": 0}, "on_each_pair's_order": {"agree": 5, "disagree": 0, "too_close_to_tell": 1}, "mean_difference": 0.41, "mean_absolute_difference_as_percent_of_the_mean_size": 21.1, "mean_absolute_difference_in_changes_between_members_as_percent_of_their_mean_size": 14.0}, "vdW-DF2 against r²SCAN+rVV10": {"on_each_member's_sign": {"agree": 3, "disagree": 0}, "on_each_pair's_order": {"agree": 1, "disagree": 1, "too_close_to_tell": 1}, "mean_difference": 1.34, "mean_absolute_difference_as_percent_of_the_mean_size": 64.7, "mean_absolute_difference_in_changes_between_members_as_percent_of_their_mean_size": 96.1}}}]}